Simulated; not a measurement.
{"property": "local vibrational modes of a defect", "host": "4H-SiC", "formula": "SiC", "defect": "F on a site of C paired with Ga on a site of Si", "symbol": "F_C–Ga_Si", "charge": "0", "space_group_of_the_host": "P6_3mc", "series": ["Local modes of F on a site of C paired with another defect, in 4H-SiC", "Local modes of F_C–Ga_Si in 4H-SiC, by charge", "Local modes of F_C–Ga_Si(0) across hosts"], "method": "Every value is calculated by DFT, and not measured, in the plane-wave PAW program VASP 6.6.1, and is in the meta-GGA r²SCAN unless it's under another method's name. The cell has 96 sites, on the lattice of r²SCAN in our DFT code, with one mean-value k-point, a cutoff of 500 eV and the PAW files C_GW_new, F_GW_new, Ga_d_GW and Si. Each run began with a rough one in PBEsol. The form and spin that it starts from were the lowest at this charge in HSE06, in a search of many sites, shapes and spins in our DFT code, on an earlier build, in which this charge is stable for some Fermi levels. That leaves out states whose carrier spreads into the host's bands. Such a search misses a lower form in about 4% of cases. r²SCAN relaxed that start, and moved the light atom (F#1) by ±0.02 Å along three axes. The other force constants began as the perfect supercell's in r²SCAN, with guessed springs for new bonds. Those that a local mode needs were then calculated, by further moves along it, until at least 95% of it lay along calculated moves. That analysis is by our own code. To compare methods, the screened hybrid HSE06 and the GGAs PBEsol and RPBE were each set to relax the defect in that cell, and to move it there along the highest of those modes, up to three (only the highest of a degenerate set), allowing for a small change in their shape. All keep that one lattice. Each method's own would change its values. There is no dispersion term, spin–orbit coupling, temperature or zero-point expansion of the lattice.", "lab_check": "For modes of heavier atoms, r²SCAN passed a check against 45 measured lines in semiconductors, with none in an oxide. It found no mode for one. Its harmonic values of the rest were 2.0% off on average and 9% at worst, and its changes between defects in one host were 8% off, with the right sign in 269 of the 270 that were over 3%. HSE06 was about 2% off, and PBEsol and RPBE 3 to 4% too low. Over both H and heavier atoms, 45 isotope shifts were 4.6% off. Most of the measured lines were read in abstracts, reviews and tables, and no mode in a gap of the host's bands was among them.", "known_error": "In 95 defects in oxides, nitrides and other crystals with wide gaps, a cell of about twice this size changed local modes by 0.5% on average and 2.6% at most, but for one that relaxed otherwise. A 2×2×2 k-mesh changed those of about 120 defects by 0.2% on average and 3% at most. Harder PAW files at 950 eV changed 115 defects' modes by 0.5% on average and 7% at most. Moving every atom changed three defects' by at most 0.2%. A mode near a band's edge can count as local in one cell and not in another, and one can be missed if it's weakly localised, above all in a gap, or if it lies mostly on a displaced neighbour. Under 1,000 cm⁻¹ HSE06's values, which come from its forces, are now and then rough. ", "definitions": "A local mode here lies outside the perfect crystal's phonon bands (over 1% above their top, or in a gap and 2.5% clear of them), and has at least 30% of its kinetic energy on the light atoms and their neighbours. The defect's other atoms may have modes of their own, which are given apart, and only where they were calculated and lie over 2% above the bands. The point group is that of the atoms within about 3 Å of the defect, to 0.05 Å. Modes that it makes degenerate are given as one, at their mean, since the cell's shape and its k-points can split them, and can lower the point group too. Wavenumbers are harmonic unless they're called anharmonic, and are for each element's commonest isotope. Whether a mode shows in infrared absorption or Raman scattering isn't calculated. A light atom's force constants and own wavenumbers are with every other atom held, along its three principal axes, and aren't lines of a spectrum. Its quartiles are those of the wavenumbers among which its kinetic energy along that axis is shared once all atoms move. Inside the host's bands these are rough, since they rest mostly on the perfect crystal's force constants, and are no sharp lines. A small v is a vacancy.", "structure_in_r²SCAN": {"shape": "One Ga lies on a 4-fold site of Si, with 3 C at 1.94 to 1.95 Å and 1 F at 2.05 Å. One F lies 0.80 Å from a 4-fold site of C, with 1 Si at 1.65 Å and 1 Ga at 2.05 Å. Those two atoms are 2.05 Å apart.", "point_group": "Cs", "atoms_Å": {"F#1": "0.000 0.000 0.000", "Si#2": "0.337 -0.196 -1.603", "Ga#3": "-1.343 0.770 1.351"}, "largest_force_left_eV/Å": 0.008}, "electrons_in_r²SCAN": {"net_spin_μB": 0, "least_gap_within_one_spin_at_the_k_point_eV": 2.41, "energies_of_other_net_spins_above_it_unrelaxed_eV": {"2 μB": 2.11}}, "top_of_the_host's_phonon_bands_in_r²SCAN": "956 cm⁻¹, from the force constants of a perfect cell of 160 sites. Those lack the long-range field of the longest longitudinal optical waves, which may lie higher, or in a gap. Without that field a gap among the optical bands can also close, and a mode in it then isn't listed.", "local_modes": [{"r²SCAN_wavenumber_cm⁻¹": 697, "degeneracy": 1, "lies": "in the gap between the host's phonon bands, from 627 to 740 cm⁻¹", "motion": "It mainly stretches Si#2–F#1.", "shares_of_its_kinetic_energy": {"F#1": 0.43, "Si#2": 0.31}, "moves_for_a_longest_of_1": {"F#1": "-0.20 0.12 0.97", "Si#2": "0.06 -0.04 -0.69"}, "changes_of_bonds_with_those_moves": {"F#1–Si#2": 1.69, "F#1–Ga#3": -0.81}, "direction_of_F#1's_move": "13° from the c axis", "isotopes_in_r²SCAN": [{"change": "³⁰Si in place of ²⁸Si at Si#2", "wavenumber_cm⁻¹": 690, "shift_cm⁻¹": -7.5}], "by_method_cm⁻¹": {"r²SCAN": 697, "HSE06": 700, "PBEsol": 661, "RPBE": 665}, "methods'_range_as_%_of_their_mean": 5.8}], "light_atoms_in_r²SCAN": [{"atom": "F#1", "neighbours_Å": {"Si#2": 1.65, "Ga#3": 2.054}, "angle_between_them_°": 145, "principal_axes": [{"axis": "-0.16 0.09 0.98", "force_constant_eV/Å²": 24.1, "own_wavenumber_cm⁻¹": 588, "quartiles_cm⁻¹": [330, 700, 700]}, {"axis": "0.85 -0.49 0.19", "force_constant_eV/Å²": 5.62, "own_wavenumber_cm⁻¹": 284, "quartiles_cm⁻¹": [230, 270, 310]}, {"axis": "0.50 0.87 0.00", "force_constant_eV/Å²": 3.41, "own_wavenumber_cm⁻¹": 221, "quartiles_cm⁻¹": [170, 170, 190]}]}], "bonds_by_method_Å": {"F#1–Si#2": {"r²SCAN": 1.65, "HSE06": 1.649, "PBEsol": 1.671, "RPBE": 1.672}}, "host_crystal": {"primitive_cell_Å": ["3.0779 0.0000 0.0000", "-1.5390 2.6655 0.0000", "0.0000 0.0000 10.0772"], "supercell_matrices": {"96 sites": [[4, 2, 0], [-2, 2, 0], [1, 2, 1]]}}, "run_times": ["r²SCAN relaxation, force constants and local modes, in VASP, in the small cell (96 atoms): 1,418 s on 16 vCPUs (Intel Xeon).", "HSE06 relaxation and displacements, in VASP, in the small cell (96 atoms): 752 s on 32 vCPUs (AMD EPYC).", "PBEsol relaxation and displacements, in VASP, in the small cell (96 atoms): 527 s on 16 vCPUs (AMD EPYC).", "RPBE relaxation and displacements, in VASP, in the small cell (96 atoms): 285 s on 16 vCPUs (AMD EPYC).", "r²SCAN single point at another spin, in VASP, in the small cell (96 atoms): 213 s on 16 vCPUs (AMD EPYC)."]}